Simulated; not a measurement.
{"material": "Cmcm YGe₃(010) on F-43m AlSb(100)", "family": "metals on semiconductors and insulators", "design": {"substrate": "AlSb", "film": "YGe3", "fit": 1}, "method": "One abrupt interface between two stoichiometric slabs in vacuum, at 0 K, with the film strained to the substrate. Indices are on the axes of each space group's standard setting. Each crystal was relaxed beforehand in r²SCAN+rVV10 in VASP. The learned potential PET-MAD ranked its faces and endings, and with D3 chose the arrangement, and but for magnetic metals and some other magnets set the film's thinning and inner displacements and each slab's far face, which DFT holds as they are. r²SCAN+rVV10 in our DFT code (PAW, 480 eV, dipole correction) relaxed up to 6 Å on each side of the interface, and the same atoms of each slab alone, for up to three pairs of endings. The values are those of the pair with the highest work of separation less the cost of its two cuts, which is the potential's less what the bare slabs gain in DFT. Band edges are those of the unstrained bulk crystals in HSE06, plus any spin–orbit shift from r²SCAN in VASP, lined up by the atoms' potentials in each slab's middle, and followed to the interface along any field there.", "check_against_measurements": {"summary": "The barriers were compared with published measurements on 249 pairs, whatever face was measured and with a pair's two barriers related by its measured gap, and were 0.45 eV off for electrons and 0.53 for holes (root mean square), with the largest misses on wide gaps. Their differences between two substrates under one metal beat predicting none, though for electrons only narrowly without the gaps of over 5 eV, but those between two metals on one substrate didn't: they were 0.44 eV off against 0.38, though 70% of those measured at 0.2 eV or more had the right sign. The works were compared with those of 62 pairs, mostly from liquid drops on ceramics or glass and then raised by 28% (the median by which the solid metals' calculated surface energies exceed their liquids' measured surface tensions), and were 0.76 J/m² too high on average, most of all on nitrides, SiC and diamond, and their differences were worse than predicting none (1.04 against 0.54 J/m²). The dipole is unchecked. Where two metals' barriers were calculated to differ by 0.65 eV or more, the measured difference was typically a third of that, so a ranking of metals is the calculation's, and may not hold in real contacts. The 25 electron barriers that were calculated at 0.6 eV or less, with 1.5 eV or more for holes, were 0.5 eV too low on average. About a fifth of the library was added after this comparison: most of its magnets, ordered alloys and semimetals, every crystal of over 24 atoms, and those with Pr, Nd or a noble gas. Eleven electron barriers with those metals, seven of them Cr's, were then 0.77 eV off, or 0.43 without Cr on BN, which was 2.2 eV too low. Three more were stopped unfinished.", "properties": {"electron barrier": {"bar": "missed, with an error in a change of substrate of 0.63 eV, against a bar of 0.40 and 1.31 for predicting no change", "least_change_taken_as_resolved": "0.65 eV"}, "hole barrier": {"bar": "missed, with an error in a change of substrate of 0.80 eV, against a bar of 0.40 and 1.71 for predicting no change", "least_change_taken_as_resolved": "0.8 eV"}}, "failed": {"a barrier's change between two metals on one substrate": "an error of 0.44 eV, against a bar of 0.40 and 0.38 for predicting no change", "work of separation": "an error in a change of 1.04 J/m², against a bar of 0.45 and 0.54 for predicting no change"}}, "known_limit": "Against measurements of liquid metals on crystals with a gap, this method's works of separation did worse than predicting no change. They are those of ideal, clean faces, and can be many times the measured ones, above all on diamond, SiC and nitrides. Our DFT code often warns that a k-mesh, which is shifted off Γ, lacks the crystal's symmetry. For 107 bulk crystals with that warning, the HSE06 gaps were within 0.1 eV of VASP's. Its effect on the slabs is untested.", "warnings": ["Nothing tests how far the two crystals would react in time, or whether this interface could be grown. Other faces, endings or oxygen contents can give very different values."], "caution": "Some of these results are doubtful; see the notes after them.", "substrate": {"formula": "AlSb", "space_group": "F-43m", "lattice_lengths_A": [6.165, 6.165, 6.165], "face": "(100)", "cells_in_the_ending": 2, "outer_planes_before_relaxing": "Al, Sb₂ at 1.5 Å", "on_the_relaxed_bare_face": "each element's outermost atom lies at a depth of 0.0 Å for Sb and 0.2 Å for Al", "hse06_gap_eV": 1.55, "r2scan_rvv10_gap_without_spin_orbit_coupling_eV": 1.45, "spin_orbit_coupling_included": true, "bare_ionisation_energy_eV": 5.06, "bare_electron_affinity_eV": 3.51}, "film": {"formula": "YGe3", "space_group": "Cmcm", "lattice_lengths_A": [3.998, 21.045, 3.886], "face": "(010)", "cells_in_the_ending": 1, "outer_planes_before_relaxing": "Y, Ge at 1.0 Å, Ge at 2.6 Å", "on_the_relaxed_bare_face": "each element's outermost atom lies at a depth of 0.0 Å for Y and 0.7 Å for Ge", "note": "The lattice lengths are the unstrained crystal's, and the bare levels the strained film's.", "bare_work_function_eV": 2.84}, "fit": "5 cells of YGe₃(010) on 4 of AlSb(100), with [10-2] along [01-1], in 76.0 Å² and 144 atoms; the film is strained by +0.3% and −2.5% in the plane and +0.9% along its normal", "values": {"electron_barrier_eV": 1.08, "hole_barrier_eV": 0.47, "work_of_separation_J_per_m2": 1.68, "shortest_distance_across_A": 2.62, "interface_dipole_eV": -1.74}, "standard_errors": {}, "definitions": {"electron_barrier_eV": "The substrate's conduction edge less the Fermi level.", "hole_barrier_eV": "The Fermi level less the substrate's valence edge.", "work_of_separation_J_per_m2": "The energy to part the interface into two relaxed slabs, with the film still strained.", "shortest_distance_across_A": "The shortest distance between an atom of the substrate and one of the film.", "interface_dipole_eV": "How far joining raises the film's levels against the substrate's, from where a common vacuum level puts them."}, "search": ["the learned potential PET-MAD, with D3's dispersion, relaxed 64 placings of 6 pairs of endings, and has a work of separation of 1.69 J/m² for this one", "AlSb(100) is made neutral by a partly filled outer plane, and ends, before relaxing and in 2 cells of its face, in Al, Sb₂ at 1.5 Å", "YGe₃ ends, before relaxing and in one cell of its face, in Y, Ge at 1.0 Å, Ge at 2.6 Å"], "other_endings": ["in the same DFT with YGe₃ ending in Ge₂, Y at 2.3 Å, which ranks 0.12 J/m² behind: electron barrier 0.93 eV, hole barrier 0.63 eV, dipole +0.55 eV and work of separation 1.46 J/m², with a bare work function of 4.98 eV for YGe₃ and Ge–Al nearest across (its joined cell's furthest atom, of Al, moved 0.68 Å; less sure, for a rearranged bare slab)", "in the same DFT with AlSb ending in Sb, Al₂ at 1.5 Å, which ranks 0.22 J/m² behind: electron barrier 1.33 eV, hole barrier 0.22 eV, dipole −2.60 eV and work of separation 1.78 J/m², with a bare ionisation energy of 5.67 eV for AlSb and Ge–Sb nearest across (its joined cell's furthest atom, of Sb, moved 1.15 Å; less sure, for a field in a slab, states deep in a bare slab's gap and the start of a reaction or of mixing)"], "bonding": "shortest distance across 2.62 Å (Ge–Al, the film's atom first); contacts within 1.17 times their covalent radii and 0.7 Å of both atoms' shortest: Ge–Al 1.3 per nm² at 2.62 Å, Y–Sb 10.5 per nm² at 3.00–3.59 Å, Y–Al 6.6 per nm² at 3.00–3.32 Å", "structure": {"cell_A": [[0.0, 8.719, 0.0], [-8.719, 0.0, 0.0], [0.0, 0.0, 57.6]], "symbols": "Al Sb Sb Al Al Sb Sb Al Al Sb Sb Al Al Sb Sb Al Al Sb Sb Al Al Sb Sb Al Al Sb Sb Al Al Sb Sb Al Al Sb Sb Al Al Sb Sb Al Al Sb Sb Al Al Sb Sb Al Al Sb Sb Al Al Sb Sb Al Al Sb Sb Al Al Sb Sb Al Ge Ge Ge Ge Y Ge Ge Y Ge Ge Ge Ge Y Ge Ge Y Ge Ge Ge Ge Y Ge Ge Y Ge Ge Ge Ge Y Ge Ge Y Ge Ge Ge Ge Y Ge Ge Y Ge Ge Ge Ge Y Ge Ge Y Ge Ge Ge Ge Y Ge Ge Y Ge Ge Ge Ge Y Ge Ge Y Ge Ge Ge Ge Y Ge Ge Y Ge Ge Ge Ge Y Ge Ge Y", "substrate_atoms": 64, "positions_from_the_learned_potential_A": [[-8.71, 0.04, 8.03], [-6.8, 4.37, 7.29], [-1.9, 4.37, 7.29], [-6.52, 2.19, 8.87], [-2.18, 2.19, 8.88], [-8.71, 2.14, 10.47], [-8.71, 6.58, 10.47], [-0.0, 0.0, 12.01], [-0.0, 4.36, 12.01], [-6.54, 4.36, 13.55], [-2.18, 4.36, 13.55], [-6.54, 2.18, 15.09], [-2.18, 2.18, 15.09], [-8.72, 2.18, 16.63], [-8.72, 6.54, 16.63], [-8.72, 0.0, 18.17], [-8.72, 4.36, 18.17], [-6.54, 4.36, 19.71], [-2.18, 4.36, 19.71], [-6.54, 2.18, 21.25], [-2.18, 2.18, 21.25], [-8.72, 2.18, 22.79], [-8.72, 6.54, 22.79], [-8.72, 0.0, 24.34], [-0.0, 4.36, 24.34], [-6.55, 4.24, 25.84], [-2.18, 4.49, 25.85], [-6.45, 2.09, 27.43], [-2.12, 2.17, 27.06], [-0.02, 1.78, 28.78], [-8.56, 6.72, 28.83], [-0.47, 4.29, 29.7], [-4.35, 4.4, 8.03], [-2.44, 0.01, 7.29], [-6.26, 0.01, 7.29], [-2.16, 6.55, 8.87], [-6.54, 6.55, 8.88], [-4.35, 6.5, 10.47], [-4.35, 2.22, 10.47], [-4.36, 4.36, 12.01], [-4.36, 0.0, 12.01], [-2.18, 0.0, 13.55], [-6.54, 0.0, 13.55], [-2.18, 6.54, 15.09], [-6.54, 6.54, 15.09], [-4.36, 6.54, 16.63], [-4.36, 2.18, 16.63], [-4.36, 4.36, 18.17], [-4.36, 0.0, 18.17], [-2.18, 0.0, 19.71], [-6.54, 0.0, 19.71], [-2.18, 6.54, 21.25], [-6.54, 6.54, 21.25], [-4.36, 6.54, 22.79], [-4.36, 2.18, 22.79], [-4.36, 4.36, 24.34], [-4.36, 0.0, 24.34], [-2.21, 8.51, 25.92], [-6.51, 8.71, 25.81], [-2.31, 5.44, 28.35], [-6.49, 6.48, 27.2], [-4.64, 6.55, 29.09], [-4.17, 2.3, 28.8], [-2.66, 8.57, 28.72], [-3.03, 8.44, 50.31], [-3.91, 2.33, 50.29], [-3.04, 8.43, 47.82], [-3.91, 2.34, 47.79], [-2.17, 1.46, 45.51], [-4.78, 0.59, 44.51], [-3.91, 2.33, 42.93], [-3.04, 8.44, 41.92], [-4.78, 0.59, 39.66], [-2.17, 1.46, 39.64], [-4.78, 0.59, 37.19], [-2.17, 1.46, 37.16], [-3.91, 2.34, 34.93], [-3.04, 8.46, 33.94], [-2.22, 1.5, 32.33], [-1.25, 7.67, 31.41], [-8.26, 6.69, 50.31], [-0.42, 0.59, 50.29], [-8.27, 6.69, 47.82], [-0.42, 0.6, 47.79], [-7.4, 8.44, 45.51], [-1.3, 7.56, 44.51], [-0.42, 0.59, 42.93], [-8.27, 6.69, 41.92], [-1.29, 7.56, 39.66], [-7.4, 8.44, 39.64], [-1.29, 7.56, 37.19], [-7.4, 8.44, 37.16], [-0.42, 0.59, 34.91], [-8.28, 6.69, 33.89], [-7.32, 8.41, 32.34], [-6.59, 5.79, 31.4], [-4.78, 4.95, 50.31], [-5.65, 7.56, 50.29], [-4.79, 4.95, 47.82], [-5.65, 7.57, 47.79], [-3.91, 6.69, 45.51], [-6.53, 5.82, 44.51], [-5.66, 7.56, 42.93], [-4.78, 4.95, 41.92], [-6.53, 5.82, 39.66], [-3.91, 6.69, 39.64], [-6.53, 5.82, 37.19], [-3.91, 6.69, 37.16], [-5.65, 7.54, 34.92], [-4.78, 4.93, 33.91], [-3.88, 6.69, 32.38], [-3.18, 4.11, 31.22], [-1.29, 3.21, 50.31], [-2.16, 5.82, 50.29], [-1.3, 3.2, 47.82], [-2.16, 5.83, 47.79], [-0.42, 4.95, 45.51], [-3.04, 4.08, 44.51], [-2.17, 5.82, 42.93], [-1.3, 3.2, 41.92], [-3.04, 4.08, 39.66], [-0.42, 4.95, 39.64], [-3.04, 4.08, 37.19], [-0.42, 4.95, 37.16], [-2.17, 5.84, 34.93], [-1.34, 3.25, 33.92], [-0.54, 4.94, 32.25], [-8.26, 2.29, 31.7], [-6.52, 1.46, 50.31], [-7.39, 4.07, 50.29], [-6.53, 1.46, 47.82], [-7.39, 4.08, 47.79], [-5.66, 3.2, 45.51], [-8.27, 2.33, 44.51], [-7.4, 4.08, 42.93], [-6.53, 1.46, 41.92], [-8.27, 2.33, 39.66], [-5.65, 3.2, 39.64], [-8.27, 2.33, 37.19], [-5.66, 3.2, 37.16], [-7.4, 4.08, 34.91], [-6.47, 1.44, 33.96], [-5.65, 3.17, 32.31], [-4.71, 0.49, 31.27]], "relaxed_positions_A": [[-8.71, 0.04, 8.03], [-6.8, 4.37, 7.29], [-1.9, 4.37, 7.29], [-6.52, 2.19, 8.87], [-2.18, 2.19, 8.88], [-8.71, 2.14, 10.47], [-8.71, 6.58, 10.47], [0.0, 0.0, 12.01], [0.0, 4.36, 12.01], [-6.54, 4.36, 13.55], [-2.18, 4.36, 13.55], [-6.54, 2.18, 15.09], [-2.18, 2.18, 15.09], [-8.72, 2.18, 16.63], [-8.72, 6.54, 16.63], [-8.72, 0.0, 18.17], [-8.72, 4.36, 18.17], [-6.54, 4.36, 19.71], [-2.18, 4.36, 19.71], [-6.54, 2.18, 21.25], [-2.18, 2.18, 21.25], [-8.72, 2.18, 22.79], [-8.72, 6.54, 22.79], [-8.72, 0.0, 24.34], [0.0, 4.36, 24.34], [-6.55, 4.25, 25.83], [-2.18, 4.48, 25.87], [-6.45, 2.11, 27.44], [-2.13, 2.14, 27.08], [-0.03, 1.83, 28.81], [-8.54, 6.78, 28.87], [-0.44, 4.36, 29.78], [-4.35, 4.4, 8.03], [-2.44, 0.01, 7.29], [-6.26, 0.01, 7.29], [-2.16, 6.55, 8.87], [-6.54, 6.55, 8.88], [-4.35, 6.5, 10.47], [-4.35, 2.22, 10.47], [-4.36, 4.36, 12.01], [-4.36, 0.0, 12.01], [-2.18, 0.0, 13.55], [-6.54, 0.0, 13.55], [-2.18, 6.54, 15.09], [-6.54, 6.54, 15.09], [-4.36, 6.54, 16.63], [-4.36, 2.18, 16.63], [-4.36, 4.36, 18.17], [-4.36, 0.0, 18.17], [-2.18, 0.0, 19.71], [-6.54, 0.0, 19.71], [-2.18, 6.54, 21.25], [-6.54, 6.54, 21.25], [-4.36, 6.54, 22.79], [-4.36, 2.18, 22.79], [-4.36, 4.36, 24.34], [-4.36, 0.0, 24.34], [-2.22, 8.48, 25.94], [-6.52, 8.73, 25.81], [-2.3, 5.42, 28.37], [-6.49, 6.49, 27.19], [-4.66, 6.5, 29.1], [-4.18, 2.3, 28.84], [-2.76, 8.58, 28.82], [-3.01, 8.43, 50.36], [-3.89, 2.33, 50.34], [-3.02, 8.43, 47.86], [-3.89, 2.34, 47.84], [-2.15, 1.46, 45.56], [-4.76, 0.59, 44.56], [-3.89, 2.33, 42.97], [-3.02, 8.43, 41.97], [-4.76, 0.59, 39.71], [-2.15, 1.46, 39.68], [-4.76, 0.59, 37.24], [-2.15, 1.46, 37.21], [-3.89, 2.34, 34.96], [-3.02, 8.46, 33.99], [-2.2, 1.5, 32.36], [-1.22, 7.67, 31.45], [-8.24, 6.69, 50.36], [-0.4, 0.58, 50.34], [-8.25, 6.69, 47.86], [-0.4, 0.59, 47.84], [-7.38, 8.43, 45.56], [-1.28, 7.56, 44.56], [-0.4, 0.59, 42.97], [-8.25, 6.69, 41.97], [-1.27, 7.56, 39.71], [-7.38, 8.43, 39.68], [-1.27, 7.56, 37.24], [-7.38, 8.43, 37.21], [-0.4, 0.59, 34.95], [-8.25, 6.69, 33.94], [-7.29, 8.42, 32.4], [-6.55, 5.81, 31.45], [-4.76, 4.95, 50.36], [-5.63, 7.56, 50.34], [-4.76, 4.94, 47.86], [-5.63, 7.57, 47.84], [-3.89, 6.69, 45.56], [-6.51, 5.82, 44.56], [-5.63, 7.56, 42.97], [-4.76, 4.95, 41.97], [-6.5, 5.82, 39.71], [-3.89, 6.69, 39.68], [-6.5, 5.82, 37.24], [-3.89, 6.69, 37.21], [-5.62, 7.54, 34.95], [-4.76, 4.93, 33.93], [-3.84, 6.69, 32.42], [-3.14, 4.08, 31.29], [-1.27, 3.2, 50.36], [-2.14, 5.81, 50.34], [-1.28, 3.2, 47.86], [-2.14, 5.83, 47.84], [-0.4, 4.95, 45.56], [-3.02, 4.07, 44.56], [-2.15, 5.82, 42.97], [-1.27, 3.2, 41.97], [-3.02, 4.08, 39.71], [-0.4, 4.95, 39.68], [-3.02, 4.07, 37.24], [-0.4, 4.95, 37.21], [-2.16, 5.83, 34.96], [-1.32, 3.23, 33.97], [-0.52, 4.94, 32.33], [-8.25, 2.28, 31.73], [-6.5, 1.46, 50.36], [-7.37, 4.07, 50.34], [-6.51, 1.46, 47.86], [-7.37, 4.08, 47.84], [-5.63, 3.2, 45.56], [-8.25, 2.33, 44.56], [-7.38, 4.07, 42.97], [-6.51, 1.46, 41.97], [-8.25, 2.33, 39.71], [-5.63, 3.2, 39.68], [-8.25, 2.33, 37.24], [-5.63, 3.2, 37.21], [-7.39, 4.07, 34.94], [-6.46, 1.43, 34.02], [-5.64, 3.17, 32.37], [-4.69, 0.49, 31.33]], "largest_force_eV_per_A": 0.016}, "notes_on_the_results": {"warnings": ["AlSb's bare levels, and so the dipole, are those of its partly filled plane, and may be far from a real surface's. So may the line-up, where the crystals hardly bond.", "The joined cell has rearranged, moving an atom of Al in AlSb by 2.3 Å, and another search could end elsewhere.", "Alone, the slab of AlSb has rearranged, moving an atom of Al by 1.6 Å. Its bare levels are that slab's, and the work is measured against it."]}, "run_times": ["structure search with the learned potential PET-MAD and D3 (144 atoms): 308 s on 16 vCPUs (AMD EPYC).", "r²SCAN+rVV10 potentials and edges of a bulk crystal in our DFT code (2 atoms): 8 s on 16 vCPUs (AMD EPYC).", "HSE06 band edges of a bulk crystal in our DFT code (2 atoms): 15 s on 16 vCPUs (AMD EPYC).", "r²SCAN+rVV10 relaxation of a slab in our DFT code, 6 runs (64 to 144 atoms): 65 to 558 s each on 16 vCPUs (AMD EPYC).", "r²SCAN+rVV10 single point of a slab in our DFT code, 3 runs (144 atoms): 184 to 284 s each on 60 vCPUs (AMD EPYC, Intel Xeon).", "r²SCAN+rVV10 single point of a slab in our DFT code, 3 runs (64 to 80 atoms): 50 to 92 s each on 16 vCPUs (AMD EPYC).", "r²SCAN+rVV10 relaxation of a slab in our DFT code (80 atoms): 295 s on 16 vCPUs (Intel Xeon).", "r²SCAN+rVV10 single point of a slab in our DFT code (80 atoms): 236 s on 16 vCPUs (AMD EPYC)."]}